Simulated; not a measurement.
{"formula": "La8Ni2Rh", "space_group": "C2/m", "property": "plasma frequency and Fermi velocity", "method": {"name": "r²SCAN", "program": "The DFT code and BoltzTraP2 26.3.1", "known_error": "In our tests on 28 metals, its plasma frequencies missed the measured ones by 13% in the median and were mostly too high, most of all in the magnets Fe and FeSn, at 1.7 and 2.6 times the measured."}, "notes": ["BoltzTraP2 interpolated the bands from 3597 irreducible k-points. The sums over the Fermi surface are at 300 K, without spin–orbit coupling. The plasma frequency is Drude's, unscreened. All electrons are taken to have one mean free path λ, which isn't calculated. Correlations that make electrons heavier are left out.", "These are the figures of the magnetic order that is given, and can change much with that order."], "caution": "The crystal's structure or ground state is in some doubt; see the notes after the results.", "values": {"plasma_frequency_eV": 2.22, "rms_fermi_velocity_1e5_m_per_s": 2.63, "resistivity_times_mean_free_path_1e-16_ohm_m2": 28.0, "lowest_plasma_frequency_eV": 1.94, "highest_plasma_frequency_eV": 2.44, "resistivity_times_mean_free_path_along_best_axis_1e-16_ohm_m2": 24.0, "resistivity_times_mean_free_path_along_worst_axis_1e-16_ohm_m2": 34.4, "spin_polarisation_of_current_percent": 3}, "structure": {"cell": {"a": 19.227, "b": 3.927, "c": 9.217, "beta": 94.51}, "sites": [["La", "4i", 0.099, 0, 0.5459], ["La", "4i", 0.1556, 0, 0.9617], ["La", "4i", 0.2745, 0, 0.6699], ["La", "4i", 0.4867, 0, 0.7885], ["Rh", "2a", 0, 0, 0], ["Ni", "4i", 0.3306, 0, 0.2678]], "relaxed_in": "r²SCAN", "starting_structure": "a guess, made by putting other elements into a known structure and scaling its cell"}, "ground_state": {"method": "r²SCAN", "program": "dft", "energy_above_hull_meV_per_atom": 39, "magnetic_order": "ferromagnetic", "kind_of_order_is_decided_in_this_method": false}, "notes_on_the_results": {"notes": ["The plasma frequency is 2.44 eV along b, 2.25 at 14° from a and 1.94 at 14° from the normal to the ab plane, with a root mean square of 2.22.", "The resistivity times λ is 24.0 × 10⁻¹⁶ Ω m² along b, 27.5 at 11° from a and 34.4 at 11° from the normal to the ab plane, with a harmonic mean of 28.0.", "The mean plasma frequency is 1.59 eV for the majority spin and 1.54 eV for the minority spin, which add in squares. In these sums the two spins have 0.47 and 0.39 states per eV and atom, with root-mean-square velocities of 2.55 and 2.71 × 10⁵ m/s. With one relaxation time, the current's spin polarisation is 3%, in favour of the majority spin.", "The remaining notes are on the crystal's structure and ground state.", "The magnetic order is undecided, since the lowest states are too close to rank with confidence. DFT often gives a metal weak moments that the real one lacks, so this one's may not be real."]}, "run_times": {"this_property": ["r²SCAN single point with band energies, 16 runs (11 atoms, 270 k-points, spin-polarised): from 86 s (bands at 426 k-points) to 2.6 min (bands at 600 k-points) on 16 vCPUs (AMD EPYC), summing to 34 min.", "BoltzTraP2, band interpolation and Boltzmann transport, 4 runs (11 atoms): from 4 s (17 bands, 69 irreducible k-points) to 10 s (17 bands, 1,278 irreducible k-points) on 4 vCPUs (AMD EPYC), summing to 25 s.", "BoltzTraP2, band interpolation and Boltzmann transport (11 atoms, 19 bands, 3,597 irreducible k-points): 40 s on 32 vCPUs (AMD EPYC).", "Together these used 9.5 vCPU-hours."]}}